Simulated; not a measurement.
{"material": "Pnma Ir₃Si₄(100) on Pnma GeS(100)", "family": "metals on semiconductors and insulators", "design": {"substrate": "GeS", "film": "Ir3Si4", "fit": 1}, "method": "One abrupt interface between two stoichiometric slabs in vacuum, at 0 K, with the film strained to the substrate. Indices are on the axes of each space group's standard setting. Each crystal was relaxed beforehand in r²SCAN+rVV10 in VASP. The learned potential PET-MAD ranked its faces and endings, and with D3 chose the arrangement, and but for magnetic metals and some other magnets set the film's thinning and inner displacements and each slab's far face, which DFT holds as they are. r²SCAN+rVV10 in our DFT code (PAW, 480 eV, dipole correction) relaxed up to 6 Å on each side of the interface, and the same atoms of each slab alone, for up to three pairs of endings. The values are those of the pair with the highest work of separation less the cost of its two cuts, which is the potential's less what the bare slabs gain in DFT. Band edges are those of the unstrained bulk crystals in HSE06, plus any spin–orbit shift from r²SCAN in VASP, lined up by the atoms' potentials in each slab's middle, and followed to the interface along any field there.", "check_against_measurements": {"summary": "The barriers were compared with published measurements on 249 pairs, whatever face was measured and with a pair's two barriers related by its measured gap, and were 0.45 eV off for electrons and 0.53 for holes (root mean square), with the largest misses on wide gaps. Their differences between two substrates under one metal beat predicting none, though for electrons only narrowly without the gaps of over 5 eV, but those between two metals on one substrate didn't: they were 0.44 eV off against 0.38, though 70% of those measured at 0.2 eV or more had the right sign. The works were compared with those of 62 pairs, mostly from liquid drops on ceramics or glass and then raised by 28% (the median by which the solid metals' calculated surface energies exceed their liquids' measured surface tensions), and were 0.76 J/m² too high on average, most of all on nitrides, SiC and diamond, and their differences were worse than predicting none (1.04 against 0.54 J/m²). The dipole is unchecked. Where two metals' barriers were calculated to differ by 0.65 eV or more, the measured difference was typically a third of that, so a ranking of metals is the calculation's, and may not hold in real contacts. The 25 electron barriers that were calculated at 0.6 eV or less, with 1.5 eV or more for holes, were 0.5 eV too low on average. About a fifth of the library was added after this comparison: most of its magnets, ordered alloys and semimetals, every crystal of over 24 atoms, and those with Pr, Nd or a noble gas. Eleven electron barriers with those metals, seven of them Cr's, were then 0.77 eV off, or 0.43 without Cr on BN, which was 2.2 eV too low. Three more were stopped unfinished.", "properties": {"electron barrier": {"bar": "missed, with an error in a change of substrate of 0.63 eV, against a bar of 0.40 and 1.31 for predicting no change", "least_change_taken_as_resolved": "0.65 eV"}, "hole barrier": {"bar": "missed, with an error in a change of substrate of 0.80 eV, against a bar of 0.40 and 1.71 for predicting no change", "least_change_taken_as_resolved": "0.8 eV"}}, "failed": {"a barrier's change between two metals on one substrate": "an error of 0.44 eV, against a bar of 0.40 and 0.38 for predicting no change", "work of separation": "an error in a change of 1.04 J/m², against a bar of 0.45 and 0.54 for predicting no change"}}, "known_limit": "Against measurements of liquid metals on crystals with a gap, this method's works of separation did worse than predicting no change. They are those of ideal, clean faces, and can be many times the measured ones, above all on diamond, SiC and nitrides.", "warnings": ["Only those faces of Ir₃Si₄ that have small cells were tried, so it may have one of lower energy.", "Nothing tests how far the two crystals would react in time, or whether this interface could be grown. Other faces, endings or oxygen contents can give very different values."], "caution": "Some of these results are doubtful; see the notes after them.", "substrate": {"formula": "GeS", "space_group": "Pnma", "lattice_lengths_A": [10.519, 3.602, 4.409], "face": "(100)", "cells_in_the_ending": 1, "outer_planes_before_relaxing": "GeS, GeS at 2.5 Å", "on_the_relaxed_bare_face": "each element's outermost atom lies at a depth of 0.0 Å for Ge and 0.3 Å for S", "hse06_gap_eV": 1.69, "r2scan_rvv10_gap_without_spin_orbit_coupling_eV": 1.3, "spin_orbit_coupling_included": true, "bare_ionisation_energy_eV": 5.16, "bare_electron_affinity_eV": 3.47}, "film": {"formula": "Ir3Si4", "space_group": "Pnma", "lattice_lengths_A": [18.859, 3.691, 5.79], "face": "(100)", "cells_in_the_ending": 1, "outer_planes_before_relaxing": "Si, Ir at 0.3 Å, Ir at 1.5 Å, Si at 1.9 Å", "on_the_relaxed_bare_face": "each element's outermost atom lies at a depth of 0.0 Å for Si and 0.4 Å for Ir", "note": "The lattice lengths are the unstrained crystal's, and the bare levels the strained film's.", "bare_work_function_eV": 4.78}, "fit": "3 cells of Ir₃Si₄(100) on 4 of GeS(100), with [010] along [010], in 63.5 Å² and 164 atoms; the film is strained by +1.5% and −2.4% in the plane and +0.5% along its normal", "values": {"electron_barrier_eV": 0.93, "hole_barrier_eV": 0.76, "work_of_separation_J_per_m2": 1.38, "shortest_distance_across_A": 2.19, "interface_dipole_eV": 0.39}, "standard_errors": {}, "definitions": {"electron_barrier_eV": "The substrate's conduction edge less the Fermi level.", "hole_barrier_eV": "The Fermi level less the substrate's valence edge.", "work_of_separation_J_per_m2": "The energy to part the interface into two relaxed slabs, with the film still strained.", "shortest_distance_across_A": "The shortest distance between an atom of the substrate and one of the film.", "interface_dipole_eV": "How far joining raises the film's levels against the substrate's, from where a common vacuum level puts them."}, "search": ["the learned potential PET-MAD, with D3's dispersion, relaxed 48 placings of 3 pairs of endings, and has a work of separation of 1.52 J/m² for this one", "GeS ends, before relaxing and in one cell of its face, in GeS, GeS at 2.5 Å", "Ir₃Si₄ ends, before relaxing and in one cell of its face, in Si, Ir at 0.3 Å, Ir at 1.5 Å, Si at 1.9 Å"], "other_endings": ["in the same DFT with Ir₃Si₄ ending in Si, Si at 1.0 Å, Ir₂ at 1.6 Å, Si at 2.6 Å, which ranks 0.12 J/m² behind: electron barrier 0.79 eV, hole barrier 0.90 eV, dipole +0.28 eV and work of separation 1.27 J/m², with a bare work function of 4.54 eV for Ir₃Si₄ and Si–S nearest across (its joined cell's furthest atom, of Ge, moved 1.67 Å; less sure, for a rearranged joined cell)", "in the same DFT with Ir₃Si₄ ending in Si, Ir₂ at 1.0 Å, Si at 1.6 Å, Si at 2.6 Å, which ranks 0.38 J/m² behind: electron barrier 0.59 eV, hole barrier 1.10 eV, dipole +0.74 eV and work of separation 1.23 J/m², with a bare work function of 4.80 eV for Ir₃Si₄ and Si–S nearest across (its joined cell's furthest atom, of Ge, moved 1.39 Å; less sure, for a rearranged joined cell)"], "bonding": "shortest distance across 2.19 Å (Si–S, the film's atom first); contacts within 1.17 times their covalent radii and 0.7 Å of both atoms' shortest: Si–S 3.1 per nm² at 2.19–2.40 Å, Ir–Ge 7.9 per nm² at 2.39–2.66 Å", "structure": {"cell_A": [[3.602, 0.0, 0.0], [0.0, 17.637, 0.0], [0.0, 0.0, 57.6]], "symbols": "Ge S S Ge Ge S S Ge Ge S S Ge Ge S S Ge Ge S S Ge Ge S S Ge Ge S S Ge Ge S S Ge Ge S S Ge Ge S S Ge Ge S S Ge Ge S S Ge Ge S S Ge Ge S S Ge Ge S S Ge Ge S S Ge Ge S S Ge Ge S S Ge Ge S S Ge Ge S S Ge Si Si Ir Ir Si Si Ir Ir Si Si Si Ir Ir Si Si Si Ir Ir Si Si Ir Ir Si Si Si Ir Ir Si Si Si Ir Ir Si Si Ir Ir Si Si Si Ir Ir Si Si Si Ir Ir Si Si Ir Ir Si Si Si Ir Ir Si Si Si Ir Ir Si Si Ir Ir Si Si Si Ir Ir Si Si Si Ir Ir Si Si Ir Ir Si Si Si Ir Ir Si", "substrate_atoms": 80, "positions_from_the_learned_potential_A": [[2.7, 2.65, 6.58], [0.9, 4.25, 6.89], [2.7, 2.06, 8.92], [0.9, 0.46, 9.22], [2.7, 3.83, 11.94], [0.9, 2.24, 12.24], [2.7, 0.03, 14.31], [0.9, 1.63, 14.6], [2.7, 2.78, 17.2], [0.9, 4.38, 17.5], [2.7, 2.17, 19.57], [0.9, 0.58, 19.86], [2.7, 3.83, 22.46], [0.9, 2.24, 22.76], [2.7, 0.03, 24.83], [0.9, 1.63, 25.12], [2.71, 2.35, 28.84], [0.91, 4.05, 29.22], [2.66, 1.18, 31.04], [2.7, 16.68, 32.06], [2.7, 7.06, 6.58], [0.9, 8.66, 6.89], [2.7, 6.47, 8.92], [0.9, 4.87, 9.22], [2.7, 8.24, 11.94], [0.9, 6.64, 12.24], [2.7, 4.44, 14.31], [0.9, 6.03, 14.6], [2.7, 7.19, 17.2], [0.9, 8.79, 17.5], [2.7, 6.58, 19.57], [0.9, 4.99, 19.86], [2.7, 8.24, 22.46], [0.9, 6.64, 22.76], [2.7, 4.44, 24.83], [0.9, 6.03, 25.12], [2.7, 7.24, 28.59], [0.9, 8.77, 28.93], [2.7, 6.55, 30.96], [0.9, 4.92, 31.36], [2.7, 11.46, 6.58], [0.9, 13.07, 6.89], [2.7, 10.87, 8.92], [0.9, 9.28, 9.22], [2.7, 12.65, 11.94], [0.9, 11.05, 12.24], [2.7, 8.85, 14.31], [0.9, 10.44, 14.6], [2.7, 11.6, 17.2], [0.9, 13.2, 17.5], [2.7, 10.99, 19.57], [0.9, 9.4, 19.86], [2.7, 12.65, 22.46], [0.9, 11.05, 22.76], [2.7, 8.85, 24.83], [0.9, 10.44, 25.12], [2.69, 11.77, 27.68], [0.89, 13.27, 27.95], [2.7, 11.41, 30.2], [0.9, 10.13, 30.96], [2.7, 15.87, 6.58], [0.9, 17.47, 6.89], [2.7, 15.28, 8.92], [0.9, 13.69, 9.22], [2.7, 17.06, 11.94], [0.9, 15.46, 12.24], [2.7, 13.26, 14.31], [0.9, 14.85, 14.6], [2.7, 16.01, 17.2], [0.9, 17.61, 17.5], [2.7, 15.4, 19.57], [0.9, 13.81, 19.86], [2.7, 17.06, 22.46], [0.9, 15.46, 22.76], [2.7, 13.26, 24.83], [0.9, 14.85, 25.12], [2.7, 16.25, 27.58], [0.9, 0.09, 28.0], [2.7, 15.48, 30.01], [0.89, 13.98, 30.85], [2.69, 5.17, 51.02], [0.9, 8.23, 50.13], [2.7, 6.93, 49.45], [0.89, 10.51, 49.49], [2.7, 9.21, 48.48], [0.89, 6.33, 47.73], [2.69, 7.64, 46.65], [0.89, 9.94, 46.63], [2.69, 5.37, 46.08], [0.89, 8.1, 45.06], [0.89, 4.86, 44.29], [2.69, 6.49, 43.94], [0.89, 8.82, 42.75], [2.69, 10.45, 42.41], [2.69, 7.21, 41.64], [0.89, 9.95, 40.63], [2.69, 5.38, 40.06], [0.89, 7.68, 40.01], [2.69, 8.99, 38.98], [0.89, 6.07, 38.25], [2.69, 4.76, 37.26], [0.89, 8.34, 37.2], [2.69, 7.02, 36.6], [0.89, 10.15, 35.51], [0.89, 7.56, 34.84], [2.69, 6.02, 34.51], [0.89, 9.36, 33.26], [2.69, 7.89, 32.99], [2.69, 11.05, 51.02], [0.9, 14.11, 50.13], [2.7, 12.81, 49.45], [0.89, 16.39, 49.49], [2.7, 15.09, 48.48], [0.89, 12.21, 47.73], [2.69, 13.51, 46.65], [0.89, 15.82, 46.63], [2.69, 11.25, 46.08], [0.89, 13.98, 45.06], [0.89, 10.74, 44.29], [2.69, 12.37, 43.94], [0.89, 14.7, 42.75], [2.69, 16.33, 42.41], [2.69, 13.08, 41.64], [0.89, 15.83, 40.63], [2.69, 11.26, 40.06], [0.89, 13.56, 40.01], [2.69, 14.87, 38.98], [0.89, 11.92, 38.23], [2.69, 10.62, 37.21], [0.89, 14.2, 37.18], [2.7, 12.87, 36.57], [0.89, 16.07, 35.6], [0.89, 13.46, 34.82], [2.69, 11.91, 34.44], [0.89, 15.42, 33.33], [2.69, 13.81, 33.0], [2.69, 16.93, 51.02], [0.9, 2.35, 50.13], [2.7, 1.05, 49.45], [0.89, 4.63, 49.49], [2.7, 3.33, 48.48], [0.89, 0.45, 47.73], [2.69, 1.76, 46.65], [0.89, 4.06, 46.63], [2.69, 17.13, 46.08], [0.89, 2.22, 45.06], [0.89, 16.62, 44.29], [2.69, 0.61, 43.94], [0.89, 2.94, 42.75], [2.69, 4.57, 42.41], [2.69, 1.33, 41.64], [0.89, 4.07, 40.63], [2.69, 17.14, 40.06], [0.89, 1.8, 40.01], [2.69, 3.11, 38.98], [0.89, 0.19, 38.24], [2.69, 16.52, 37.22], [0.89, 2.46, 37.21], [2.69, 1.15, 36.58], [0.89, 4.33, 35.64], [0.89, 1.75, 34.79], [2.69, 0.19, 34.46], [0.89, 3.71, 33.4], [2.69, 2.27, 32.93]], "relaxed_positions_A": [[2.7, 2.65, 6.58], [0.9, 4.25, 6.89], [2.7, 2.06, 8.92], [0.9, 0.46, 9.22], [2.7, 3.83, 11.94], [0.9, 2.24, 12.24], [2.7, 0.03, 14.31], [0.9, 1.63, 14.6], [2.7, 2.78, 17.2], [0.9, 4.38, 17.5], [2.7, 2.17, 19.57], [0.9, 0.58, 19.86], [2.7, 3.83, 22.46], [0.9, 2.24, 22.76], [2.7, 0.03, 24.83], [0.9, 1.63, 25.12], [2.7, 2.33, 28.84], [0.9, 4.03, 29.2], [2.69, 1.15, 30.99], [2.7, 16.65, 32.05], [2.7, 7.06, 6.58], [0.9, 8.66, 6.89], [2.7, 6.47, 8.92], [0.9, 4.87, 9.22], [2.7, 8.24, 11.94], [0.9, 6.64, 12.24], [2.7, 4.44, 14.31], [0.9, 6.03, 14.6], [2.7, 7.19, 17.2], [0.9, 8.79, 17.5], [2.7, 6.58, 19.57], [0.9, 4.99, 19.86], [2.7, 8.24, 22.46], [0.9, 6.64, 22.76], [2.7, 4.44, 24.83], [0.9, 6.03, 25.12], [2.69, 7.24, 28.57], [0.89, 8.81, 28.9], [2.7, 6.53, 30.94], [0.9, 4.86, 31.35], [2.7, 11.46, 6.58], [0.9, 13.07, 6.89], [2.7, 10.87, 8.92], [0.9, 9.28, 9.22], [2.7, 12.65, 11.94], [0.9, 11.05, 12.24], [2.7, 8.85, 14.31], [0.9, 10.44, 14.6], [2.7, 11.6, 17.2], [0.9, 13.2, 17.5], [2.7, 10.99, 19.57], [0.9, 9.4, 19.86], [2.7, 12.65, 22.46], [0.9, 11.05, 22.76], [2.7, 8.85, 24.83], [0.9, 10.44, 25.12], [2.7, 11.71, 27.67], [0.9, 13.28, 27.9], [2.7, 11.42, 30.16], [0.9, 10.11, 30.96], [2.7, 15.87, 6.58], [0.9, 17.47, 6.89], [2.7, 15.28, 8.92], [0.9, 13.69, 9.22], [2.7, 17.06, 11.94], [0.9, 15.46, 12.24], [2.7, 13.26, 14.31], [0.9, 14.85, 14.6], [2.7, 16.01, 17.2], [0.9, 17.61, 17.5], [2.7, 15.4, 19.57], [0.9, 13.81, 19.86], [2.7, 17.06, 22.46], [0.9, 15.46, 22.76], [2.7, 13.26, 24.83], [0.9, 14.85, 25.12], [2.7, 16.36, 27.42], [0.9, 0.19, 27.91], [2.7, 15.54, 29.85], [0.9, 13.98, 30.36], [2.7, 5.17, 51.03], [0.9, 8.23, 50.13], [2.7, 6.93, 49.46], [0.9, 10.5, 49.5], [2.7, 9.21, 48.49], [0.9, 6.33, 47.74], [2.69, 7.63, 46.66], [0.89, 9.93, 46.64], [2.69, 5.37, 46.09], [0.9, 8.09, 45.07], [0.89, 4.85, 44.3], [2.7, 6.49, 43.95], [0.89, 8.81, 42.76], [2.69, 10.45, 42.41], [2.7, 7.2, 41.65], [0.9, 9.94, 40.64], [2.7, 5.38, 40.07], [0.89, 7.68, 40.02], [2.69, 8.99, 38.99], [0.89, 6.07, 38.24], [2.69, 4.77, 37.26], [0.89, 8.33, 37.18], [2.69, 7.01, 36.58], [0.89, 10.15, 35.5], [0.89, 7.53, 34.83], [2.69, 6.0, 34.51], [0.89, 9.31, 33.25], [2.7, 7.82, 32.96], [2.7, 11.05, 51.03], [0.9, 14.11, 50.13], [2.7, 12.8, 49.46], [0.9, 16.38, 49.5], [2.7, 15.08, 48.49], [0.9, 12.21, 47.74], [2.69, 13.51, 46.66], [0.89, 15.81, 46.64], [2.69, 11.25, 46.09], [0.9, 13.97, 45.07], [0.89, 10.73, 44.3], [2.7, 12.37, 43.95], [0.89, 14.69, 42.76], [2.69, 16.33, 42.41], [2.7, 13.08, 41.65], [0.9, 15.82, 40.64], [2.7, 11.26, 40.07], [0.89, 13.55, 40.02], [2.69, 14.87, 38.99], [0.89, 11.92, 38.23], [2.69, 10.64, 37.21], [0.89, 14.19, 37.19], [2.69, 12.87, 36.57], [0.89, 16.09, 35.6], [0.89, 13.48, 34.84], [2.69, 11.93, 34.43], [0.89, 15.42, 33.34], [2.7, 13.87, 33.06], [2.7, 16.93, 51.03], [0.9, 2.35, 50.13], [2.7, 1.05, 49.46], [0.9, 4.62, 49.5], [2.7, 3.33, 48.49], [0.9, 0.45, 47.74], [2.69, 1.75, 46.66], [0.89, 4.05, 46.64], [2.69, 17.13, 46.09], [0.9, 2.21, 45.07], [0.89, 16.61, 44.3], [2.7, 0.61, 43.95], [0.89, 2.93, 42.76], [2.69, 4.57, 42.41], [2.7, 1.32, 41.65], [0.9, 4.06, 40.64], [2.7, 17.14, 40.07], [0.89, 1.8, 40.02], [2.69, 3.11, 38.99], [0.89, 0.19, 38.24], [2.69, 16.52, 37.23], [0.89, 2.44, 37.19], [2.69, 1.14, 36.57], [0.89, 4.32, 35.62], [0.89, 1.71, 34.78], [2.69, 0.17, 34.44], [0.89, 3.63, 33.39], [2.69, 2.17, 32.93]], "largest_force_eV_per_A": 0.066}, "notes_on_the_results": {"warnings": ["The joined cell has rearranged, moving an atom of Ge in GeS by 2.9 Å, and another search could end elsewhere."]}, "run_times": ["structure search with the learned potential PET-MAD and D3 (164 atoms): 353 s on 16 vCPUs (Intel Xeon).", "r²SCAN+rVV10 potentials and edges of a bulk crystal in our DFT code (8 atoms): 6 s on 16 vCPUs (Intel Xeon).", "HSE06 band edges of a bulk crystal in our DFT code (8 atoms): 6 s on 16 vCPUs (AMD EPYC).", "r²SCAN+rVV10 relaxation of a slab in our DFT code, 7 runs (80 to 164 atoms): 160 to 2,649 s each on 16 vCPUs (AMD EPYC, Intel Xeon).", "r²SCAN+rVV10 single point of a slab in our DFT code, 3 runs (164 atoms): 231 to 393 s each on 60 vCPUs (AMD EPYC, Intel Xeon).", "r²SCAN+rVV10 single point of a slab in our DFT code, 4 runs (80 to 84 atoms): 85 to 160 s each on 16 vCPUs (Intel Xeon)."]}